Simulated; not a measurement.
{"title": "Zn (adatom) + Ga (top layer) → Zn (top layer) + Ga (adatom), on GaSb(110)", "sort": "incorporation of an adatom", "process": "epitaxy on GaSb from the vapour, or its doping, pretreatment or contamination", "equation": "Zn (adatom) + Ga (top layer) → Zn (top layer) + Ga (adatom)", "surface": "GaSb(110): unreconstructed, and the face of cleavage rather than the usual one of growth. It is clean.", "series": [{"series": "incorporation of an adatom, as the dopant changes (its sublattice: cation sites; crystal: GaSb; face: (110); cover: none)", "what_changes": "the dopant", "here": "Zn"}, {"series": "incorporation of an adatom, as the crystal changes (dopant: Zn; its sublattice: cation sites; face: (110); cover: none)", "what_changes": "the crystal", "here": "GaSb"}], "method": {"slab": "The slab has 5 atomic layers, and was built at the bulk's r²SCAN+rVV10 lattice constants. Its lowest layer is held, as is the underside's ending of H. The top's reconstruction and cover were chosen, and weren't tested against others. For this record DFT relaxed all but the 24 held atoms of the slab's 73 (Ga₃₀ZnSb₃₀H₁₂), in a periodic cell of 12.95 by 12.21 Å at 90° (1.58 nm²) that is 25 Å high.", "dft": "Plane-wave PAW DFT in our DFT code, with a cutoff of 510 eV (around which the plane waves fade out), a 2×2 mesh of k-points shifted from Γ by 0.5 and 0.5 of a step, Gaussian smearing of 0.02 eV and a dipole correction. Structures were converged on r²SCAN+rVV10's own forces, to 0.03 eV/Å unless a doubt says otherwise, by our optimiser, in which a learned potential only chooses the next point. Each energy is then a single point with a search for lower electronic states, magnetic ones included. The values in HSE06-D3(BJ), rev-vdW-DF2, RPBE and ωB97M-V are such single points on r²SCAN+rVV10's structures, and not those methods' own minima or saddles. RPBE has no dispersion term, so can put a state that dispersion binds, as it does a large adsorbed molecule, far too high.", "search": "Where a state's sites or forms were searched, that was done with the potential PET-MAD (PET-MAD-S 1.6, learned from r²SCAN without spin), with D3(BJ) added. DFT relaxed the lowest few, and its lowest is given, passing over any that were seen to have split or swapped atoms. A lower form may exist.", "warnings": "The optimiser's points go through the program's interface for dynamics, which can warn of a trajectory's energy whenever the search jumps to an unrelated structure. A real change of electronic state at a given structure shows against its single point, and is then listed as a doubt."}, "known_errors": ["This sort of energy hasn't been checked against measurements.", "On our structures, mostly of non-metals, VASP's single points repeated 133 of r²SCAN+rVV10's barriers to 0.008 eV on average (1% of their mean size), and 159 reaction energies to 0.012 eV (1%). A finer k-mesh moved such values by under 0.01 eV on average (under 1%), and by 0.17 eV at most.", "Energies are electronic ones, extrapolated to no smearing, with no zero-point, thermal or entropy terms and no spin–orbit coupling. They hold for this slab and coverage, and the slab's size wasn't varied for this case."], "doubts": ["Some of these results are doubtful; see the notes after them."], "values": [{"quantity": "incorporation energy", "definition": "The change in energy as an adatom of Zn and one Ga atom of the top layer swap roles, which is negative where that is favoured. Each adatom is in the lowest place that was found near the site, other than those in which it enters the lattice, which can be lower. No path between the two was calculated.", "eV": {"r²SCAN+rVV10": -0.2, "HSE06-D3(BJ)": -0.2, "rev-vdW-DF2": -0.18, "RPBE": -0.17}, "agreement": "The slab's 3 methods with dispersion agree on the sign, and span 0.02 eV, or 10% of r²SCAN+rVV10's value. RPBE, without dispersion, has the same sign as r²SCAN+rVV10."}], "states": {"about": "All of these are r²SCAN+rVV10's, unless a key names another method. An atom's number is its place in the cell, and a bonded neighbour is any atom within about 1.3 times the sum of the covalent radii, which at a saddle can be a mere contact. A slab's gap and edges are those of the whole thin slab at its k-points, surface states and underside included, so they aren't the material's own. Those points omit Γ, so they can overstate even the slab's gap, and serve only to compare states. The dipole is the whole cell's, and is positive where its positive end is on top.", "each": [{"state": "Zn as an adatom", "formula": "Ga₃₀ZnSb₃₀H₁₂", "forms_relaxed_by_dft": 2, "bonded_neighbours_Å": {"Zn73": "Ga8 2.46, Sb11 2.79", "Ga8": "Zn73 2.46, Sb20 2.66, Sb4 2.67, Sb5 2.68"}, "bader_charges_e": {"Zn73": 0.18, "Ga8": 0.25}, "gap_eV": {"r²SCAN+rVV10": 1.29, "HSE06-D3(BJ)": 1.61}, "band_edges_from_the_vacuum_eV": {"r²SCAN+rVV10": {"highest_filled": -4.95, "lowest_empty": -3.66}, "HSE06-D3(BJ)": {"highest_filled": -5.06, "lowest_empty": -3.45}}, "dipole_e_Å": 0.11, "positions_Å": "Sb4 2.23 4.40 16.37; Sb5 6.46 4.33 16.32; Ga8 4.37 5.96 15.96; Sb11 6.38 10.41 16.17; Sb20 4.31 7.47 13.77; Zn73 5.00 8.12 16.95"}, {"state": "Zn in the top layer, and the Ga atom that it displaced as an adatom nearby", "formula": "Ga₃₀ZnSb₃₀H₁₂", "forms_relaxed_by_dft": 7, "bonded_neighbours_Å": {"Ga73": "Ga3 2.62, Sb5 2.84, Sb6 3.04, Sb15 3.18", "Zn8": "Sb4 2.58, Sb20 2.60, Sb5 2.76"}, "bader_charges_e": {"Ga73": 0.31, "Zn8": 0.34}, "gap_eV": {"r²SCAN+rVV10": 1.11, "HSE06-D3(BJ)": 1.41}, "band_edges_from_the_vacuum_eV": {"r²SCAN+rVV10": {"highest_filled": -4.93, "lowest_empty": -3.82}, "HSE06-D3(BJ)": {"highest_filled": -5.05, "lowest_empty": -3.64}}, "dipole_e_Å": 0.14, "positions_Å": "Ga3 8.64 -0.21 15.78; Sb4 2.15 4.07 16.39; Sb5 6.58 4.26 16.18; Sb6 10.68 4.25 16.18; Zn8 4.17 5.47 15.63; Sb15 8.63 1.41 13.68; Sb20 4.37 7.49 13.99; Ga73 8.49 2.23 16.75"}]}, "notes_on_the_results": {"doubts": ["As DFT relaxed the state “Zn as an adatom”, Ga9–Zn73 parted."]}, "run_times": ["relaxations with the learned potential PET-MAD and D3(BJ), 2 runs (73 atoms): 65 to 75 s each on 8 vCPUs (AMD EPYC).", "r²SCAN+rVV10 relaxation in our DFT code, with the learned potential PET-MAD choosing the steps, 9 runs (73 atoms): 51 to 378 s each on 16 vCPUs (AMD EPYC, Intel Xeon).", "r²SCAN+rVV10 single point in our DFT code, with a search for lower electronic states, 9 runs (73 atoms): 108 to 368 s each on 16 vCPUs (AMD EPYC, AMD EPYC 9755, Intel Xeon, Intel Xeon 6975P-C).", "rev-vdW-DF2 single point in our DFT code, with a search for lower electronic states, 2 runs (73 atoms): 87 to 233 s each on 16 vCPUs (AMD EPYC, Intel Xeon).", "RPBE single point in our DFT code, with a search for lower electronic states, 2 runs (73 atoms): 117 to 224 s each on 16 vCPUs (AMD EPYC, Intel Xeon).", "HSE06-D3(BJ) single point in our DFT code, with a search for lower electronic states, 2 runs (73 atoms): 23 to 25 s each on one H100.", "ωB97M-V single point in our DFT code, with a search for lower electronic states (73 atoms): 72 s on one H100."]}